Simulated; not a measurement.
{"material": "R-3m Ti₈C₅(0001) on Pm-3m KHgF₃(100)", "family": "metals on semiconductors and insulators", "design": {"substrate": "KHgF3", "film": "Ti8C5", "fit": 1}, "method": "One abrupt interface between two stoichiometric slabs in vacuum, at 0 K, with the film strained to the substrate. Indices are on the axes of each space group's standard setting. Each crystal was relaxed beforehand in r²SCAN+rVV10 in VASP. The learned potential PET-MAD ranked its faces and endings, and with D3 chose the arrangement, and but for magnetic metals and some other magnets set the film's thinning and inner displacements and each slab's far face, which DFT holds as they are. r²SCAN+rVV10 in our DFT code (PAW, 480 eV, dipole correction) relaxed up to 6 Å on each side of the interface, and the same atoms of each slab alone, for up to three pairs of endings. The values are those of the pair with the highest work of separation less the cost of its two cuts, which is the potential's less what the bare slabs gain in DFT. Band edges are those of the unstrained bulk crystals in HSE06, plus any spin–orbit shift from r²SCAN in VASP, lined up by the atoms' potentials in each slab's middle, and followed to the interface along any field there.", "check_against_measurements": {"summary": "The barriers were compared with published measurements on 249 pairs, whatever face was measured and with a pair's two barriers related by its measured gap, and were 0.45 eV off for electrons and 0.53 for holes (root mean square), with the largest misses on wide gaps. Their differences between two substrates under one metal beat predicting none, though for electrons only narrowly without the gaps of over 5 eV, but those between two metals on one substrate didn't: they were 0.44 eV off against 0.38, though 70% of those measured at 0.2 eV or more had the right sign. The works were compared with those of 62 pairs, mostly from liquid drops on ceramics or glass and then raised by 28% (the median by which the solid metals' calculated surface energies exceed their liquids' measured surface tensions), and were 0.76 J/m² too high on average, most of all on nitrides, SiC and diamond, and their differences were worse than predicting none (1.04 against 0.54 J/m²). The dipole is unchecked. Where two metals' barriers were calculated to differ by 0.65 eV or more, the measured difference was typically a third of that, so a ranking of metals is the calculation's, and may not hold in real contacts. The 25 electron barriers that were calculated at 0.6 eV or less, with 1.5 eV or more for holes, were 0.5 eV too low on average. About a fifth of the library was added after this comparison: most of its magnets, ordered alloys and semimetals, every crystal of over 24 atoms, and those with Pr, Nd or a noble gas. Eleven electron barriers with those metals, seven of them Cr's, were then 0.77 eV off, or 0.43 without Cr on BN, which was 2.2 eV too low. Three more were stopped unfinished.", "properties": {"electron barrier": {"bar": "missed, with an error in a change of substrate of 0.63 eV, against a bar of 0.40 and 1.31 for predicting no change", "least_change_taken_as_resolved": "0.65 eV"}, "hole barrier": {"bar": "missed, with an error in a change of substrate of 0.80 eV, against a bar of 0.40 and 1.71 for predicting no change", "least_change_taken_as_resolved": "0.8 eV"}}, "failed": {"a barrier's change between two metals on one substrate": "an error of 0.44 eV, against a bar of 0.40 and 0.38 for predicting no change", "work of separation": "an error in a change of 1.04 J/m², against a bar of 0.45 and 0.54 for predicting no change"}}, "known_limit": "Against measurements of liquid metals on crystals with a gap, this method's works of separation did worse than predicting no change. They are those of ideal, clean faces, and can be many times the measured ones, above all on diamond, SiC and nitrides.", "warnings": ["Nothing tests how far the two crystals would react in time, or whether this interface could be grown. Other faces, endings or oxygen contents can give very different values."], "caution": "Some of these results are doubtful; see the notes after them.", "substrate": {"formula": "KHgF3", "space_group": "Pm-3m", "lattice_lengths_A": [4.51, 4.51, 4.51], "face": "(100)", "cells_in_the_ending": 1, "outer_planes_before_relaxing": "HgF₂, KF at 2.3 Å", "on_the_relaxed_bare_face": "each element's outermost atom lies at a depth of 0.0 Å for F, 0.4 Å for Hg and 2.6 Å for K", "hse06_gap_eV": 2.17, "r2scan_rvv10_gap_without_spin_orbit_coupling_eV": 1.03, "spin_orbit_coupling_included": true, "bare_ionisation_energy_eV": 6.68, "bare_electron_affinity_eV": 4.51}, "film": {"formula": "Ti8C5", "space_group": "R-3m", "lattice_lengths_A": [6.117, 6.117, 14.826], "face": "(0001)", "cells_in_the_ending": 1, "outer_planes_before_relaxing": "Ti₄, C₄ at 1.2 Å, Ti₄ at 2.3 Å", "on_the_relaxed_bare_face": "each element's outermost atom lies at a depth of 0.0 Å for Ti and 1.1 Å for C", "note": "The lattice lengths are the unstrained crystal's, and the bare levels the strained film's.", "bare_work_function_eV": 4.67}, "fit": "3 cells of Ti₈C₅(0001) on 5 of KHgF₃(100), with [11-20] along [011], in 101.7 Å² and 242 atoms; the film is strained by +4.3% and +0.3% in the plane and −1.1% along its normal", "values": {"electron_barrier_eV": -0.41, "hole_barrier_eV": 2.58, "work_of_separation_J_per_m2": 5.97, "shortest_distance_across_A": 2.1, "interface_dipole_eV": 0.57}, "standard_errors": {"electron_barrier_eV": 0.41, "hole_barrier_eV": 0.41, "interface_dipole_eV": 0.41}, "definitions": {"electron_barrier_eV": "The substrate's conduction edge less the Fermi level.", "hole_barrier_eV": "The Fermi level less the substrate's valence edge.", "work_of_separation_J_per_m2": "The energy to part the interface into two relaxed slabs, with the film still strained.", "shortest_distance_across_A": "The shortest distance between an atom of the substrate and one of the film.", "interface_dipole_eV": "How far joining raises the film's levels against the substrate's, from where a common vacuum level puts them.", "standard_errors": "Rough allowances for tied endings, a field in a slab, charge in r²SCAN's bands or a semimetal's gap on the k-mesh. They aren't statistical, and leave out the method's own error."}, "search": ["the learned potential PET-MAD, with D3's dispersion, relaxed 32 placings of 4 pairs of endings, and has a work of separation of 6.14 J/m² for this one", "KHgF₃ ends, before relaxing and in one cell of its face, in HgF₂, KF at 2.3 Å", "Ti₈C₅ ends, before relaxing and in one cell of its face, in Ti₄, C₄ at 1.2 Å, Ti₄ at 2.3 Å"], "other_endings": ["in the same DFT with Ti₈C₅ ending in C, Ti₄ at 1.3 Å, C₄ at 2.5 Å, which ranks 1.12 J/m² behind: electron barrier −0.40 eV, hole barrier 2.57 eV, dipole +0.61 eV and work of separation 4.84 J/m², with a bare work function of 4.72 eV for Ti₈C₅ and C–Hg nearest across (its joined cell's furthest atom, of F, moved 2.87 Å; less sure, for charge in r²SCAN's own bands, a negative barrier, a rearranged joined cell, the start of a reaction or of mixing and a slab that may have changed form)"], "bonding": "shortest distance across 2.10 Å (Ti–F, the film's atom first); contacts within 1.17 times their covalent radii and 0.7 Å of both atoms' shortest: Ti–F 29.5 per nm² at 2.10–2.24 Å", "structure": {"cell_A": [[4.51, 4.51, 0.0], [-13.531, 9.02, 0.0], [0.0, 0.0, 50.4]], "symbols": "K F Hg F F K F Hg F F K F Hg F F K F Hg F F K F Hg F F K F Hg F F K F Hg F F K F Hg F F K F Hg F F K F Hg F F K F Hg F F K F Hg F F K F Hg F F K F Hg F F K F Hg F F K F Hg F F K F Hg F F K F Hg F F K F Hg F F K F Hg F F K F Hg F F K F Hg F F K F Hg F F K F Hg F F K F Hg F F C Ti Ti Ti Ti C C C C Ti Ti Ti Ti C Ti Ti Ti Ti C C C C Ti Ti Ti Ti C Ti Ti Ti Ti C C C C Ti Ti Ti Ti C Ti Ti Ti Ti C C C C Ti Ti Ti Ti C Ti Ti Ti Ti C C C C Ti Ti Ti Ti C Ti Ti Ti Ti C C C C Ti Ti Ti Ti C Ti Ti Ti Ti C C C C Ti Ti Ti Ti C Ti Ti Ti Ti C C C C Ti Ti Ti Ti C Ti Ti Ti Ti C C C C Ti Ti Ti Ti", "substrate_atoms": 125, "positions_from_the_learned_potential_A": [[-9.14, 8.71, 7.58], [-6.89, 11.99, 7.22], [-6.96, 11.18, 9.29], [-9.21, 10.93, 8.97], [-7.27, 8.96, 9.82], [-9.3, 9.03, 11.62], [-6.29, 11.26, 11.46], [-6.77, 11.28, 13.69], [-9.02, 11.28, 13.69], [-6.77, 9.02, 13.69], [-9.02, 9.02, 15.95], [-6.77, 11.28, 15.95], [-6.77, 11.28, 18.2], [-9.02, 11.28, 18.2], [-6.77, 9.02, 18.2], [-9.02, 9.02, 20.46], [-6.77, 11.28, 20.46], [-6.77, 11.28, 22.71], [-9.02, 11.28, 22.71], [-6.77, 9.02, 22.71], [-9.17, 8.97, 24.48], [-6.21, 11.24, 25.32], [-6.17, 11.29, 27.61], [-9.21, 12.07, 28.8], [-8.43, 9.05, 28.74], [-4.63, 4.2, 7.58], [-2.38, 7.48, 7.22], [-2.45, 6.67, 9.29], [-4.7, 6.42, 8.97], [-2.76, 4.45, 9.82], [-4.79, 4.52, 11.62], [-1.78, 6.75, 11.46], [-2.26, 6.77, 13.69], [-4.51, 6.77, 13.69], [-2.26, 4.51, 13.69], [-4.51, 4.51, 15.95], [-2.26, 6.77, 15.95], [-2.26, 6.77, 18.2], [-4.51, 6.77, 18.2], [-2.26, 4.51, 18.2], [-4.51, 4.51, 20.46], [-2.26, 6.77, 20.46], [-2.26, 6.77, 22.71], [-4.51, 6.77, 22.71], [-2.26, 4.51, 22.71], [-5.09, 4.64, 24.6], [-2.56, 7.51, 24.89], [-2.36, 5.3, 26.3], [-4.63, 5.25, 28.83], [-1.62, 4.47, 28.91], [-4.63, 8.71, 7.58], [-6.89, 7.48, 7.22], [-6.96, 6.67, 9.29], [-9.21, 6.42, 8.97], [-2.76, 8.96, 9.82], [-4.79, 9.03, 11.62], [-6.29, 6.75, 11.46], [-6.77, 6.77, 13.69], [-9.02, 6.77, 13.69], [-6.77, 4.51, 13.69], [-4.51, 9.02, 15.95], [-6.77, 6.77, 15.95], [-6.77, 6.77, 18.2], [-9.02, 6.77, 18.2], [-6.77, 4.51, 18.2], [-4.51, 9.02, 20.46], [-6.77, 6.77, 20.46], [-6.77, 6.77, 22.71], [-9.02, 6.77, 22.71], [-6.77, 4.51, 22.71], [-4.47, 9.12, 24.43], [-7.11, 6.39, 25.36], [-7.55, 6.12, 27.61], [-5.38, 8.2, 28.77], [-2.39, 7.48, 28.82], [-9.14, 13.22, 7.58], [2.13, 2.97, 7.22], [2.06, 2.16, 9.29], [-0.19, 1.91, 8.97], [-11.78, 8.96, 9.82], [4.23, 4.52, 11.62], [-10.8, 11.26, 11.46], [2.26, 2.26, 13.69], [-0.0, 2.26, 13.69], [-11.28, 9.02, 13.69], [0.0, 0.0, 15.95], [2.26, 2.26, 15.95], [2.26, 2.26, 18.2], [-0.0, 2.26, 18.2], [-11.28, 9.02, 18.2], [0.0, 0.0, 20.46], [2.26, 2.26, 20.46], [2.26, 2.26, 22.71], [-0.0, 2.26, 22.71], [-11.28, 9.02, 22.71], [0.21, 0.29, 24.47], [-11.11, 10.58, 24.92], [2.38, 3.79, 26.37], [-0.93, 1.54, 28.86], [-11.51, 9.82, 28.82], [-0.12, 4.2, 7.58], [-2.38, 2.97, 7.22], [-2.45, 2.16, 9.29], [-0.19, 6.42, 8.97], [1.76, 4.45, 9.82], [-0.28, 4.52, 11.62], [-1.78, 2.24, 11.46], [-2.26, 2.26, 13.69], [-0.0, 6.77, 13.69], [2.26, 4.51, 13.69], [-0.0, 4.51, 15.95], [-2.26, 2.26, 15.95], [-2.26, 2.26, 18.2], [-0.0, 6.77, 18.2], [2.26, 4.51, 18.2], [-0.0, 4.51, 20.46], [-2.26, 2.26, 20.46], [-2.26, 2.26, 22.71], [-0.0, 6.77, 22.71], [2.26, 4.51, 22.71], [-0.08, 4.35, 24.16], [-1.43, 2.26, 24.86], [0.87, 6.68, 26.2], [0.6, 6.75, 28.93], [1.26, 3.76, 28.9], [0.6, 6.75, 43.18], [1.79, 5.56, 42.05], [-13.04, 9.29, 42.06], [-10.96, 11.37, 42.06], [-0.38, 3.23, 41.98], [3.13, 4.23, 41.01], [-2.13, 2.73, 40.91], [0.12, 4.98, 40.91], [0.87, 1.98, 40.89], [0.62, 6.73, 39.71], [-1.61, 4.46, 39.77], [1.32, 3.71, 39.74], [-0.86, 1.53, 39.74], [-0.41, 3.25, 38.47], [0.8, 2.05, 37.18], [-2.11, 2.78, 37.19], [0.06, 4.94, 37.19], [3.09, 4.27, 37.18], [0.59, 6.77, 36.04], [1.34, 3.76, 36.03], [-0.92, 1.5, 36.03], [-1.67, 4.51, 36.03], [-0.41, 3.25, 34.89], [1.88, 5.47, 34.89], [-13.25, 9.24, 34.88], [-10.91, 11.59, 34.87], [3.1, 4.25, 33.62], [-9.23, 12.07, 32.31], [1.43, 3.79, 32.35], [-0.95, 1.42, 32.36], [0.58, 6.78, 32.33], [-0.42, 3.25, 31.25], [-13.2, 9.28, 31.17], [-10.94, 11.52, 31.16], [1.83, 5.52, 31.2], [3.07, 4.28, 30.04], [0.8, 2.03, 30.09], [-2.15, 2.76, 30.12], [0.07, 4.99, 30.13], [-11.42, 9.76, 43.18], [-10.24, 8.57, 42.05], [-7.03, 7.79, 42.06], [-4.95, 9.87, 42.06], [-7.9, 10.74, 41.98], [-8.9, 7.23, 41.01], [-9.65, 10.24, 40.91], [-11.91, 7.98, 40.91], [-6.65, 9.49, 40.89], [-11.4, 9.74, 39.71], [-9.13, 11.98, 39.77], [-6.2, 11.22, 39.74], [-8.38, 9.05, 39.74], [-7.92, 10.76, 38.47], [-6.72, 9.57, 37.18], [-9.63, 10.3, 37.19], [-7.45, 12.46, 37.19], [-8.94, 7.27, 37.18], [-11.44, 9.77, 36.04], [-6.18, 11.28, 36.03], [-8.43, 9.02, 36.03], [-9.18, 12.03, 36.03], [-7.93, 10.77, 34.89], [-10.15, 8.48, 34.89], [-7.24, 7.74, 34.88], [-4.9, 10.09, 34.87], [-8.94, 7.27, 33.58], [-7.74, 6.08, 32.25], [-6.1, 11.31, 32.25], [-8.47, 8.95, 32.29], [-11.43, 9.78, 32.27], [-7.93, 10.78, 31.11], [-7.16, 7.77, 31.1], [-4.92, 10.04, 31.04], [-10.21, 8.54, 31.08], [-8.91, 7.34, 29.97], [-6.7, 9.48, 30.01], [-9.68, 10.31, 30.02], [-12.01, 8.07, 30.02], [-5.41, 8.26, 43.18], [-4.22, 7.06, 42.05], [-1.01, 6.29, 42.06], [-3.44, 3.86, 42.06], [-6.39, 4.73, 41.98], [-2.88, 5.73, 41.01], [-3.63, 8.74, 40.91], [-5.89, 6.48, 40.91], [-5.15, 3.48, 40.89], [-5.39, 8.23, 39.71], [-7.63, 5.96, 39.77], [-4.7, 5.21, 39.74], [-2.37, 7.54, 39.74], [-6.42, 4.75, 38.47], [-5.22, 3.55, 37.18], [-3.61, 8.8, 37.19], [-5.95, 6.44, 37.19], [-2.93, 5.77, 37.18], [-5.43, 8.27, 36.04], [-4.67, 5.26, 36.03], [-2.42, 7.52, 36.03], [-7.68, 6.01, 36.03], [-6.42, 4.75, 34.89], [-4.14, 6.97, 34.89], [-1.23, 6.24, 34.88], [-3.4, 4.08, 34.87], [-2.93, 5.78, 33.62], [-1.73, 4.57, 32.35], [-4.61, 5.31, 32.33], [-2.46, 7.46, 32.33], [-5.44, 8.31, 32.25], [-6.43, 4.77, 31.15], [-1.16, 6.28, 31.2], [-3.43, 4.0, 31.19], [-4.17, 7.03, 31.16], [-2.89, 5.75, 30.05], [-5.19, 3.52, 30.08], [-3.65, 8.72, 30.02], [-5.85, 6.5, 30.04]], "relaxed_positions_A": [[-9.14, 8.71, 7.58], [-6.89, 11.99, 7.22], [-6.96, 11.18, 9.29], [-9.21, 10.93, 8.97], [-7.27, 8.96, 9.82], [-9.3, 9.03, 11.62], [-6.29, 11.26, 11.46], [-6.77, 11.28, 13.69], [-9.02, 11.28, 13.69], [-6.77, 9.02, 13.69], [-9.02, 9.02, 15.95], [-6.77, 11.28, 15.95], [-6.77, 11.28, 18.2], [-9.02, 11.28, 18.2], [-6.77, 9.02, 18.2], [-9.02, 9.02, 20.46], [-6.77, 11.28, 20.46], [-6.77, 11.28, 22.71], [-9.02, 11.28, 22.71], [-6.77, 9.02, 22.71], [-9.2, 8.94, 24.44], [-6.11, 11.25, 25.44], [-6.16, 11.31, 27.67], [-9.2, 12.06, 28.82], [-8.42, 9.07, 28.77], [-4.63, 4.2, 7.58], [-2.38, 7.48, 7.22], [-2.45, 6.67, 9.29], [-4.7, 6.42, 8.97], [-2.76, 4.45, 9.82], [-4.79, 4.52, 11.62], [-1.78, 6.75, 11.46], [-2.26, 6.77, 13.69], [-4.51, 6.77, 13.69], [-2.26, 4.51, 13.69], [-4.51, 4.51, 15.95], [-2.26, 6.77, 15.95], [-2.26, 6.77, 18.2], [-4.51, 6.77, 18.2], [-2.26, 4.51, 18.2], [-4.51, 4.51, 20.46], [-2.26, 6.77, 20.46], [-2.26, 6.77, 22.71], [-4.51, 6.77, 22.71], [-2.26, 4.51, 22.71], [-5.08, 4.67, 24.59], [-2.53, 7.51, 24.88], [-2.36, 5.31, 26.33], [-4.63, 5.24, 28.84], [-1.6, 4.46, 28.92], [-4.63, 8.71, 7.58], [-6.89, 7.48, 7.22], [-6.96, 6.67, 9.29], [-9.21, 6.42, 8.97], [-2.76, 8.96, 9.82], [-4.79, 9.03, 11.62], [-6.29, 6.75, 11.46], [-6.77, 6.77, 13.69], [-9.02, 6.77, 13.69], [-6.77, 4.51, 13.69], [-4.51, 9.02, 15.95], [-6.77, 6.77, 15.95], [-6.77, 6.77, 18.2], [-9.02, 6.77, 18.2], [-6.77, 4.51, 18.2], [-4.51, 9.02, 20.46], [-6.77, 6.77, 20.46], [-6.77, 6.77, 22.71], [-9.02, 6.77, 22.71], [-6.77, 4.51, 22.71], [-4.47, 9.12, 24.41], [-7.13, 6.33, 25.47], [-7.54, 6.1, 27.66], [-5.37, 8.19, 28.8], [-2.39, 7.49, 28.84], [-9.14, 13.22, 7.58], [2.13, 2.97, 7.22], [2.06, 2.16, 9.29], [-0.19, 1.91, 8.97], [-11.78, 8.96, 9.82], [4.23, 4.52, 11.62], [-10.8, 11.26, 11.46], [2.26, 2.26, 13.69], [0.0, 2.26, 13.69], [-11.28, 9.02, 13.69], [0.0, 0.0, 15.95], [2.26, 2.26, 15.95], [2.26, 2.26, 18.2], [0.0, 2.26, 18.2], [-11.28, 9.02, 18.2], [0.0, 0.0, 20.46], [2.26, 2.26, 20.46], [2.26, 2.26, 22.71], [0.0, 2.26, 22.71], [-11.28, 9.02, 22.71], [0.2, 0.28, 24.43], [-11.14, 10.59, 24.91], [2.39, 3.81, 26.4], [-0.92, 1.54, 28.88], [-11.5, 9.82, 28.83], [-0.12, 4.2, 7.58], [-2.38, 2.97, 7.22], [-2.45, 2.16, 9.29], [-0.19, 6.42, 8.97], [1.76, 4.45, 9.82], [-0.28, 4.52, 11.62], [-1.78, 2.24, 11.46], [-2.26, 2.26, 13.69], [0.0, 6.77, 13.69], [2.26, 4.51, 13.69], [0.0, 4.51, 15.95], [-2.26, 2.26, 15.95], [-2.26, 2.26, 18.2], [0.0, 6.77, 18.2], [2.26, 4.51, 18.2], [0.0, 4.51, 20.46], [-2.26, 2.26, 20.46], [-2.26, 2.26, 22.71], [0.0, 6.77, 22.71], [2.26, 4.51, 22.71], [-0.08, 4.33, 24.17], [-1.45, 2.25, 24.85], [0.81, 6.69, 26.2], [0.61, 6.76, 28.94], [1.26, 3.75, 28.91], [0.62, 6.74, 43.21], [1.8, 5.55, 42.08], [-13.03, 9.28, 42.09], [-10.95, 11.36, 42.08], [-0.37, 3.21, 42.01], [3.14, 4.21, 41.04], [-2.12, 2.71, 40.93], [0.13, 4.96, 40.93], [0.88, 1.96, 40.91], [0.64, 6.72, 39.74], [-1.6, 4.45, 39.8], [1.33, 3.69, 39.77], [-0.85, 1.52, 39.77], [-0.39, 3.23, 38.5], [0.81, 2.04, 37.21], [-2.1, 2.77, 37.22], [0.08, 4.93, 37.22], [3.1, 4.25, 37.21], [0.6, 6.75, 36.06], [1.35, 3.75, 36.06], [-0.9, 1.49, 36.06], [-1.65, 4.5, 36.06], [-0.4, 3.24, 34.92], [1.89, 5.46, 34.91], [-13.24, 9.23, 34.9], [-10.9, 11.58, 34.9], [3.11, 4.24, 33.64], [-9.22, 12.07, 32.33], [1.42, 3.79, 32.37], [-0.94, 1.43, 32.38], [0.58, 6.78, 32.33], [-0.41, 3.25, 31.26], [-13.19, 9.28, 31.18], [-10.94, 11.53, 31.16], [1.83, 5.53, 31.2], [3.09, 4.28, 30.06], [0.82, 2.02, 30.1], [-2.14, 2.76, 30.12], [0.08, 4.99, 30.13], [-11.41, 9.75, 43.21], [-10.22, 8.56, 42.08], [-7.01, 7.78, 42.09], [-4.93, 9.86, 42.08], [-7.89, 10.73, 42.01], [-8.88, 7.22, 41.04], [-9.63, 10.23, 40.93], [-11.89, 7.97, 40.93], [-6.64, 9.48, 40.91], [-11.39, 9.72, 39.74], [-9.12, 11.96, 39.8], [-6.19, 11.21, 39.77], [-8.37, 9.03, 39.77], [-7.91, 10.75, 38.5], [-6.71, 9.55, 37.21], [-9.62, 10.29, 37.22], [-7.44, 12.44, 37.22], [-8.93, 7.26, 37.21], [-11.43, 9.76, 36.06], [-6.16, 11.26, 36.06], [-8.42, 9.01, 36.06], [-9.17, 12.01, 36.06], [-7.92, 10.75, 34.92], [-10.14, 8.46, 34.91], [-7.23, 7.73, 34.9], [-4.89, 10.08, 34.9], [-8.93, 7.26, 33.6], [-7.73, 6.07, 32.27], [-6.1, 11.32, 32.28], [-8.47, 8.96, 32.32], [-11.42, 9.78, 32.29], [-7.93, 10.78, 31.14], [-7.16, 7.78, 31.12], [-4.92, 10.03, 31.07], [-10.2, 8.55, 31.1], [-8.91, 7.33, 30.0], [-6.7, 9.49, 30.04], [-9.68, 10.3, 30.05], [-12.0, 8.06, 30.05], [-5.4, 8.24, 43.21], [-4.21, 7.05, 42.08], [-1.0, 6.27, 42.09], [-3.43, 3.84, 42.08], [-6.38, 4.72, 42.01], [-2.87, 5.72, 41.04], [-3.62, 8.73, 40.93], [-5.88, 6.47, 40.93], [-5.13, 3.47, 40.91], [-5.38, 8.22, 39.74], [-7.61, 5.95, 39.8], [-4.68, 5.2, 39.77], [-2.35, 7.53, 39.77], [-6.41, 4.74, 38.5], [-5.2, 3.54, 37.21], [-3.6, 8.78, 37.22], [-5.94, 6.43, 37.22], [-2.91, 5.76, 37.21], [-5.41, 8.26, 36.06], [-4.66, 5.25, 36.06], [-2.41, 7.5, 36.06], [-7.67, 6.0, 36.06], [-6.41, 4.74, 34.92], [-4.12, 6.96, 34.91], [-1.21, 6.22, 34.9], [-3.38, 4.06, 34.9], [-2.92, 5.77, 33.64], [-1.71, 4.56, 32.37], [-4.6, 5.3, 32.36], [-2.45, 7.46, 32.36], [-5.43, 8.31, 32.28], [-6.42, 4.76, 31.18], [-1.15, 6.28, 31.2], [-3.42, 4.0, 31.19], [-4.16, 7.03, 31.17], [-2.89, 5.75, 30.07], [-5.17, 3.51, 30.09], [-3.65, 8.72, 30.05], [-5.84, 6.5, 30.08]], "largest_force_eV_per_A": 0.041}, "notes_on_the_results": {"warnings": ["The Fermi level has reached r²SCAN's own conduction band, whose carriers hold it back, so the barriers are less sure. The edges are read just behind the relaxed atoms.", "A negative barrier's size isn't reliable, since the edges were corrected after the charge had settled, and the k-mesh misses the band's extremum. It means that there is little or no barrier, and that the other is about the gap.", "The joined cell has rearranged, moving an atom of F in KHgF₃ by 3.6 Å, and another search could end elsewhere.", "The crystals have begun to react or mix, and the values include that. These atoms have lost at least half of their shortest bonds to their own crystal, and are bonded to the other: 2 Hg of KHgF₃ (from F to Ti) and 10 F of KHgF₃ (from Hg to Ti).", "In the joined cell, through much of the slab of KHgF₃, some distances between neighbours have changed by about 0.6 Å beyond any strain, so it may no longer have the structure that is named."]}, "run_times": ["structure search with the learned potential PET-MAD and D3 (242 atoms): 960 s on 16 vCPUs (AMD EPYC).", "r²SCAN+rVV10 potentials and edges of a bulk crystal in our DFT code (5 atoms): 4 s on 16 vCPUs (AMD EPYC).", "HSE06 band edges of a bulk crystal in our DFT code (5 atoms): 11 s on 16 vCPUs (Intel Xeon).", "r²SCAN+rVV10 relaxation of a slab in our DFT code, 5 runs (117 to 242 atoms): 233 to 2,815 s each on 16 vCPUs (Intel Xeon).", "r²SCAN+rVV10 single point of a slab in our DFT code, 2 runs (242 atoms): 307 to 547 s each on 60 vCPUs (AMD EPYC, Intel Xeon).", "r²SCAN+rVV10 single point of a slab in our DFT code, 3 runs (117 to 125 atoms): 174 to 300 s each on 16 vCPUs (Intel Xeon)."]}